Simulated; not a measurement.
{"formula": "Ra2SrF6", "space_group": "Immm", "property": "Bader charges", "method": {"name": "r²SCAN, with Bader's analysis of the density", "program": "our DFT code", "known_error": "In our tests on over 100 crystals, our DFT code's and VASP's mean charges of an element differed by 0.01 e in the median, and by about 0.3 e at most, in perchlorates, where our DFT code's match a calculation with all the electrons."}, "notes": ["A Bader charge is not an oxidation state: in a salt it's usually smaller, and in an alloy it also counts how the atoms share the space.", "Our own script averages the atoms' charges, and gives any maximum of the density on a bond between two like atoms of a non-metal or metalloid to those atoms.", "The values leave out spin–orbit coupling.", "The remaining notes are on the crystal's structure and ground state.", "Nearly all the compounds of Ra from which the hull is built are copies of like elements' compounds, so a missing competing phase is likelier than usual.", "The gap of a halide in r²SCAN is typically 25 to 35% too narrow, by our tests.", "With spin–orbit coupling a gap in r²SCAN is usually too narrow, so it needn't be nearer the real one than the gap without."], "values": {"mean_charges_e": {"Ra": 1.75, "Sr": 1.73, "F": -0.87}, "mean_basin_volumes_Å3": {"Ra": 27.8, "Sr": 17.3, "F": 16.6}}, "structure": {"cell": {"a": 4.375, "b": 6.227, "c": 13.073}, "sites": [["Ra", "4i", 0, 0, 0.3361], ["Sr", "2a", 0, 0, 0], ["F", "4h", 0, 0.2732, 0.5], ["F", "8l", 0, 0.2375, 0.1569]], "relaxed_in": "r²SCAN", "starting_structure": "a guess, made by putting other elements into another crystal's structure, with its cell estimated from like compounds, by learned potentials and a fit to DFT's volumes"}, "ground_state": {"method": "r²SCAN", "program": "our DFT code", "energy_above_hull_meV_per_atom": 23, "magnetic_order": "none"}, "notes_on_the_results": {"notes": ["The basins leave out 3% of the cell, where the density is under 0.001 electrons per bohr³."]}, "run_times": {"this_property": ["Our DFT code, r²SCAN single point with Bader charges (9 atoms, 192 k-points): 34 s on 4 vCPUs (Intel Xeon)."]}}